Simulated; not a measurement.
{"formula": "La3MnSi2", "space_group": "Pnma", "property": "Bader charges", "method": {"name": "r²SCAN, with Bader's analysis of the density", "program": "our DFT code", "known_error": "In our tests on over 100 crystals, our DFT code's and VASP's mean charges of an element differed by 0.01 e in the median, and by about 0.3 e at most, in perchlorates, where our DFT code's match a calculation with all the electrons."}, "notes": ["Sites are numbered by element in the order of the structure's list, and are given only where an element's atoms differ by 0.05 e or more.", "A Bader charge is not an oxidation state: in a salt it's usually smaller, and in an alloy it also counts how the atoms share the space.", "Our own script averages the atoms' charges, and gives any maximum of the density on a bond between two like atoms of a non-metal or metalloid to those atoms.", "Electrons between the atoms, as in an electride, count as an atom's unless the density has a maximum there.", "The remaining notes are on the crystal's structure and ground state.", "r²SCAN can give a metal moments that are too large, or that the real one lacks, and can choose the wrong order."], "values": {"mean_charges_e": {"La": 1.23, "Mn": -0.15, "Si": -1.77}, "charges_of_unlike_sites_e": {"La1": 1.25, "La2": 1.19, "La3": 1.24, "Si1": -1.84, "Si2": -1.7}, "mean_basin_volumes_Å3": {"La": 26.3, "Mn": 19.5, "Si": 32.1}}, "structure": {"cell": {"a": 12.168, "b": 4.398, "c": 12.166}, "sites": [["La", "4c", 0.059, 0.25, 0.1161], ["La", "4c", 0.2, 0.25, 0.7993], ["La", "4c", 0.3812, 0.25, 0.0581], ["Mn", "4c", 0.132, 0.25, 0.3636], ["Si", "4c", 0.3023, 0.25, 0.4851], ["Si", "4c", 0.4627, 0.25, 0.8148]], "relaxed_in": "r²SCAN", "starting_structure": "a guess, made by putting other elements into a known structure and scaling its cell"}, "ground_state": {"method": "r²SCAN", "program": "our DFT code", "energy_above_hull_meV_per_atom": 9, "magnetic_order": "ferromagnetic"}, "run_times": {"this_property": ["Our DFT code, r²SCAN single point with Bader charges (24 atoms, 144 k-points, spin-polarised): 71 s on 16 vCPUs (AMD EPYC)."]}}